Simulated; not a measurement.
{"formula": "HfTaMn4", "space_group": "P-3m1", "property": "plasma frequency and Fermi velocity", "method": {"name": "r²SCAN", "program": "The DFT code and BoltzTraP2 26.3.1", "known_error": "In our tests on 28 metals, its plasma frequencies missed the measured ones by 13% in the median and were mostly too high, most of all in the magnets Fe and FeSn, at 1.7 and 2.6 times the measured."}, "notes": ["BoltzTraP2 interpolated the bands from 1159 irreducible k-points. The sums over the Fermi surface are at 300 K, without spin–orbit coupling, averaged over magnetic domains. The plasma frequency is Drude's, unscreened. All electrons are taken to have one mean free path λ, which isn't calculated. Correlations that make electrons heavier are left out.", "These are the figures of the magnetic order that is given, and can change much with that order.", "The remaining notes are on the crystal's structure and ground state.", "A non-collinear magnetic order, of which none was calculated, may be lower.", "r²SCAN can give a metal moments that are too large, or that the real one lacks, and can choose the wrong order.", "r²SCAN's large moments on Mn made several metals' volumes over 5% too large in our tests."], "caution": "The crystal's structure or ground state is in some doubt; see the notes after the results.", "values": {"plasma_frequency_eV": 1.67, "rms_fermi_velocity_1e5_m_per_s": 1.57, "resistivity_times_mean_free_path_1e-16_ohm_m2": 31.0, "lowest_plasma_frequency_eV": 1.4, "highest_plasma_frequency_eV": 2.1, "resistivity_times_mean_free_path_along_best_axis_1e-16_ohm_m2": 20.0, "resistivity_times_mean_free_path_along_worst_axis_1e-16_ohm_m2": 42.6}, "structure": {"cell": {"a": 5.056, "c": 8.13}, "sites": [["Hf", "2d", "1/3", "2/3", 0.0716], ["Ta", "2d", "1/3", "2/3", 0.4356], ["Mn", "1a", 0, 0, 0], ["Mn", "1b", 0, 0, 0.5], ["Mn", "6i", 0.1713, 0.8287, 0.7451]], "relaxed_in": "r²SCAN", "starting_structure": "a guess, made by putting other elements into another crystal's structure, and relaxing or resizing it with learned potentials"}, "ground_state": {"method": "r²SCAN", "program": "dft", "energy_above_hull_meV_per_atom": 7, "magnetic_order": "antiferromagnetic"}, "notes_on_the_results": {"notes": ["The plasma frequency is 1.40 eV in the ab plane and 2.10 along c, with a root mean square of 1.67. On their own k-mesh, these sums have 0.65 states per eV and atom at the Fermi level.", "The resistivity times λ is 42.6 × 10⁻¹⁶ Ω m² in the ab plane and 20.0 along c, with a harmonic mean of 31.0.", "The remaining notes are on the crystal's structure and ground state.", "In its magnetic order, a distortion strains the crystal by up to 1.3% and shifts atoms by up to 0.08 Å, which is averaged out in the structure that is given."]}, "run_times": {"this_property": ["r²SCAN single point with band energies, 15 runs (24 atoms, 240 k-points, spin-polarised): from 91 s (bands at 70 k-points) to 2.9 min (bands at 160 k-points) on 16 vCPUs (AMD EPYC), summing to 39 min.", "BoltzTraP2, band interpolation and Boltzmann transport, 4 runs (24 atoms, 28 bands): from 5 s (168 irreducible k-points) to 12 s (1,159 irreducible k-points) on 4 vCPUs (Intel Xeon), summing to 30 s.", "Together these used 10 vCPU-hours."]}}